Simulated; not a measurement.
{"formula": "ZrMn4As2", "space_group": "P4_2/mnm", "property": "Bader charges", "method": {"name": "r²SCAN, with Bader's analysis of the density", "program": "our DFT code", "known_error": "In our tests on over 100 crystals, our DFT code's and VASP's mean charges of an element differed by 0.01 e in the median, and by about 0.3 e at most, in perchlorates, where our DFT code's match a calculation with all the electrons."}, "notes": ["A Bader charge is not an oxidation state: in a salt it's usually smaller, and in an alloy it also counts how the atoms share the space.", "Our own script averages the atoms' charges, and gives any maximum of the density on a bond between two like atoms of a non-metal or metalloid to those atoms.", "Electrons between the atoms, as in an electride, count as an atom's unless the density has a maximum there.", "The remaining notes are on the crystal's structure and ground state.", "r²SCAN can give a metal moments that are too large, or that the real one lacks, and can choose the wrong order.", "r²SCAN's large moments on Mn made several metals' volumes over 5% too large in our tests."], "values": {"mean_charges_e": {"Zr": 1.5, "Mn": 0.3, "As": -1.36}, "mean_basin_volumes_Å3": {"Zr": 15.4, "Mn": 12.3, "As": 20.1}}, "structure": {"cell": {"a": 7.303, "c": 3.941}, "sites": [["Zr", "2a", 0, 0, 0], ["Mn", "8i", 0.1499, 0.5953, 0], ["As", "4f", 0.2955, 0.2955, 0]], "relaxed_in": "r²SCAN", "starting_structure": "a guess, made by putting other elements into another crystal's structure, and relaxing or resizing it with learned potentials"}, "ground_state": {"method": "r²SCAN", "program": "our DFT code", "energy_above_hull_meV_per_atom": 88, "magnetic_order": "antiferromagnetic"}, "run_times": {"this_property": ["Our DFT code, r²SCAN single point with Bader charges (14 atoms, 400 k-points, spin-polarised): 62 s on 16 vCPUs (Intel Xeon)."]}}